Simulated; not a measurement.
{"property": "nucleation of a metal on a surface: a small cluster, flat against heaped", "metal": "Ir", "atoms": 3, "substrate": "Cu(111)", "series": ["Ir clusters on Cu(111), by the number of atoms", "Clusters of 3 atoms on Cu(111), by the metal", "Clusters of 3 Ir atoms, by the substrate"], "slab": "The slab was cut from the bulk crystal, and its lowest 32 atoms are held. Its cell has 64 atoms.", "method": "Plane-wave PAW DFT, with a dipole correction, a 3×3 k-mesh and 0.15 eV of Gaussian smearing, from which the energies are extrapolated to none. r²SCAN+rVV10 (cutoff 570 eV) chose the structures. RPBE (420 eV) and PBEsol (420 eV) relaxed those again wherever they give a value, with no wider search. Each of these has its own lattice constant. In the DFT code each final energy had a search for lower electronic states with collinear spins, which doesn't try every magnetic order. There is no spin–orbit, zero-point or thermal term, and no vibrations were calculated. The free atom is in each method's lowest state, which needn't be the real atom's.", "search": "The learned potentials PET-MAD-S v1.6.0 and PET-OMat-S v1.0.0 (with D3) relaxed 200 random, grown and altered starts, and any that split or came within 4.3 Å of its periodic image was dropped. r²SCAN+rVV10 at 450 eV on a 2×2 k-mesh shifted off Γ began to relax 12 of their low structures, and went on with 7, of which 4 had the full settings. A potential also chose some of the relaxations' steps, but every structure here ends on DFT's own forces (at most 0.06 eV/Å, or 0.08 in the other relaxed methods).", "definitions": "A cluster is heaped if an atom sits on top of others, or stands over 1.2 Å above one and clearly further from the slab, so an upright one counts. Any other is called flat, and can be tilted, puckered or even three-dimensional. Either may be a saddle. One under which a bond of the slab has parted counts apart, as reacted. Reactions, alloying and defects weren't searched for. But for their difference, the energies are of the lower of flat and heaped, and a positive binding is a gain.", "known_errors": "This method missed our own marks against measurements. In r²SCAN+rVV10, dimers' binding on metals had a median error of 47% (0.09 eV; always guessing the measured median gives 34%), too strong in 6 of 14, with the right sign in 10 of 11 changes over 0.1 eV. Lone atoms' binding, nearly all on metals, had a median error of 26% (0.53 eV; always guessing the measured median gives 15%), too strong in 21 of 26, with the right sign in 48 of 62 changes over 0.1 eV. Whether the flat cluster of six is the lower gave the observed wetting in 50 of 59 pairs, and wrongly said 'wets' in 9 and 'does not wet' in 0, while guessing that metals alone are wetted gets 50. No nitride, silica or passivated face was among these. A search of twice the effort from another seed, on 25 random pairs of this sort, ended over 0.1 eV lower for 8 of 129 structures and as much higher for 1 (by at most 1.2 eV, or 11% of that one's binding against free atoms). It found 6 forms that the first hadn't, and missed 3. With a denser mesh (and a metal one layer thicker) or a wider sheet, the binding per atom of 12 clusters of four against free atoms moved by at most 0.09 eV (2%). Heaped less flat moved by at most 0.11 eV (10% of its mean size), but for one case whose new search missed the lowest heap, by 2.0 eV.", "energies_eV": {"heaped less flat, for the whole cluster (positive if flat is lower)": {"r²SCAN+rVV10": 1.71, "RPBE": 1.33, "PBEsol": 1.7}, "binding per atom, against lone adatoms": {"r²SCAN+rVV10": 1.16, "RPBE": 1.01, "PBEsol": 1.16}, "binding of the last atom, against a lone adatom": {"r²SCAN+rVV10": 1.76, "RPBE": 1.65, "PBEsol": 1.93}, "energy per atom over the bulk metal": {"r²SCAN+rVV10": 2.23, "RPBE": 1.93, "PBEsol": 2.32}, "binding per atom, against free atoms": {"r²SCAN+rVV10": 5.35, "RPBE": 4.6, "PBEsol": 6.06}}, "agreement_on_the_sign": {"heaped less flat, for the whole cluster (positive if flat is lower)": "all 3 methods agree", "binding per atom, against lone adatoms": "all 3 methods agree"}, "structures_in_r²SCAN+rVV10": {"surface_cell_ang": [[10.07, 0.0], [5.04, 8.72]], "flat": {"shape": "a line", "raised_atoms": 0, "distances_between_neighbours_ang": [2.37, 2.37], "each_atom's_nearest_in_the_slab_ang": ["Cu 2.41, Cu 2.49, Cu 2.59", "Cu 2.42, Cu 2.42, Cu 2.62, Cu 2.65", "Cu 2.41, Cu 2.49, Cu 2.55"], "heights_over_the_clean_slab's_highest_atom_but_H_ang": [1.93, 1.81, 1.92], "largest_move_of_a_slab_atom_but_H_ang": 0.28, "bader_charge_e": -0.93, "atoms'_Hirshfeld_moments_muB": [0.8, 0.4, 0.8], "moment_of_the_cell_muB": 2.3, "work_function_eV": 4.89, "binding_within_the_cluster_lifted_off_and_frozen_eV": 7.14, "binding_of_that_frozen_cluster_to_the_slab_eV": 8.91, "distance_to_its_periodic_image_ang": 6.0, "atoms_from_its_middle_ang": ["Ir 2.16 -0.95 0.04", "Ir 0.02 0.04 -0.08", "Ir -2.18 0.91 0.03"], "nearest_slab_atoms_ang": ["Cu 2.60 -2.25 -1.93", "Cu -2.55 2.29 -1.91", "Cu -1.32 -0.07 -2.09", "Cu 1.38 0.08 -2.08", "Cu -3.77 0.01 -1.76", "Cu 3.80 -0.01 -1.72", "Cu -0.04 2.13 -1.66", "Cu 0.10 -2.10 -1.64"]}, "heaped": {"shape": "planar", "raised_atoms": 1, "distances_between_neighbours_ang": [2.37, 2.37, 2.49], "each_atom's_nearest_in_the_slab_ang": ["Cu 4.10", "Cu 2.40, Cu 2.47, Cu 2.49", "Cu 2.41, Cu 2.46, Cu 2.53"], "heights_over_the_clean_slab's_highest_atom_but_H_ang": [3.85, 1.83, 1.85], "largest_move_of_a_slab_atom_but_H_ang": 0.31, "bader_charge_e": -0.51, "atoms'_Hirshfeld_moments_muB": [1.4, 0.4, 0.4], "moment_of_the_cell_muB": 2.5, "work_function_eV": 4.75, "binding_within_the_cluster_lifted_off_and_frozen_eV": 7.92, "binding_of_that_frozen_cluster_to_the_slab_eV": 6.42, "distance_to_its_periodic_image_ang": 8.0, "atoms_from_its_middle_ang": ["Ir 0.04 0.09 1.34", "Ir -1.08 0.62 -0.68", "Ir 1.03 -0.71 -0.66"], "nearest_slab_atoms_ang": ["Cu -2.50 0.17 -2.56", "Cu 1.46 -2.11 -2.57", "Cu 0.21 0.27 -2.76", "Cu -1.12 2.39 -2.43", "Cu 2.67 0.17 -2.38", "Cu -1.03 -1.86 -2.25"]}}, "lone_adatom": {"binding_against_the_free_atom_eV": {"r²SCAN+rVV10": 4.19, "RPBE": 3.59, "PBEsol": 4.9}, "in_r²SCAN+rVV10": {"each_atom's_nearest_in_the_slab_ang": ["Cu 2.33, Cu 2.33, Cu 2.56, Cu 2.63"], "heights_over_the_clean_slab's_highest_atom_but_H_ang": [1.73], "largest_move_of_a_slab_atom_but_H_ang": 0.22, "bader_charge_e": -0.43, "atoms'_Hirshfeld_moments_muB": [0.9], "moment_of_the_cell_muB": 1.3, "work_function_eV": 4.74}}, "free_atom's_unpaired_electrons": {"r²SCAN+rVV10": 3.0, "RPBE": 3.0, "PBEsol": 3.0}, "bulk_metal_cohesive_energy_eV": {"r²SCAN+rVV10": 7.58, "RPBE": 6.53, "PBEsol": 8.38}, "clean_slab_in_r²SCAN+rVV10": {"work_function_eV": 4.93}, "other_runs": "Those of the lone adatom, the clean slab and the other references are in this pair's record of two atoms, and each smaller cluster's in its own.", "run_times": ["search for a cluster's structures on the learned potential PET-MAD-S v1.6.0 (67 atoms): 499 s on 8 vCPUs (AMD EPYC).", "search for a cluster's structures on the learned potential PET-OMat-S v1.0.0 (67 atoms): 353 s on 8 vCPUs (AMD EPYC).", "r²SCAN+rVV10 points of a first look at a cluster (first steps chosen on PET-MAD-S v1.6.0, corrected to them), in the DFT code, 8 runs (67 atoms): 217 to 418 s each on 8 vCPUs (AMD EPYC).", "r²SCAN+rVV10 points of a first look at a cluster (first steps chosen on PET-OMat-S v1.0.0, corrected to them), in the DFT code, 4 runs (67 atoms): 225 to 343 s each on 8 vCPUs (AMD EPYC).", "r²SCAN+rVV10 points that relax a cluster (first steps chosen on PET-OMat-S v1.0.0, corrected to them), in the DFT code (67 atoms): 361 s on 8 vCPUs (AMD EPYC).", "r²SCAN+rVV10 points that relax a cluster (first steps chosen on PET-MAD-S v1.6.0, corrected to them), in the DFT code, 2 runs (67 atoms): 432 to 1,221 s each on 8 vCPUs (AMD EPYC).", "r²SCAN+rVV10 points that relax a cluster, with the search for lower states (first steps chosen on PET-MAD-S v1.6.0, corrected to them), in the DFT code, 3 runs (67 atoms): 1,020 to 2,937 s each on 16 vCPUs (AMD EPYC, Intel Xeon).", "r²SCAN+rVV10 points that relax a cluster, with the search for lower states (first steps chosen on PET-OMat-S v1.0.0, corrected to them), in the DFT code (67 atoms): 1,126 s on 16 vCPUs (AMD EPYC).", "RPBE points that relax a cluster, with the search for lower states (first steps chosen on PET-OMat-S v1.0.0, corrected to them), in the DFT code (67 atoms): 504 s on 16 vCPUs (Intel Xeon).", "PBEsol points that relax a cluster, with the search for lower states (first steps chosen on PET-OMat-S v1.0.0, corrected to them), in the DFT code (67 atoms): 309 s on 16 vCPUs (AMD EPYC).", "r²SCAN+rVV10 single points of a cluster lifted off its slab, with the search for lower states, in the DFT code, 2 runs (3 atoms): 368 to 384 s each on 8 vCPUs (AMD EPYC, Intel Xeon).", "RPBE points that relax a cluster, with the search for lower states (first steps chosen on PET-MAD-S v1.6.0, corrected to them), in the DFT code (67 atoms): 360 s on 16 vCPUs (AMD EPYC).", "PBEsol points that relax a cluster, with the search for lower states (first steps chosen on PET-MAD-S v1.6.0, corrected to them), in the DFT code (67 atoms): 1,268 s on 16 vCPUs (Intel Xeon)."]}